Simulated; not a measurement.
{"material": "Fm-3m ScSe(100) on Fm-3m GeTe(100)", "family": "metals on semiconductors and insulators", "design": {"substrate": "GeTe Fm-3m", "film": "ScSe", "fit": 1}, "method": "One abrupt interface between two stoichiometric slabs in vacuum, at 0 K, with the film strained to the substrate. Indices are on the axes of each space group's standard setting. Each crystal was relaxed beforehand in r²SCAN+rVV10 in VASP. The learned potential PET-MAD ranked its faces and endings, and with D3 chose the arrangement, and but for magnetic metals and some other magnets set the film's thinning and inner displacements and each slab's far face, which DFT holds as they are. r²SCAN+rVV10 in our DFT code (PAW, 480 eV, dipole correction) relaxed up to 6 Å on each side of the interface, and the same atoms of each slab alone, for up to three pairs of endings. The values are those of the pair with the highest work of separation less the cost of its two cuts, which is the potential's less what the bare slabs gain in DFT. Band edges are those of the unstrained bulk crystals in HSE06, plus any spin–orbit shift from r²SCAN in VASP, lined up by the atoms' potentials in each slab's middle, and followed to the interface along any field there.", "check_against_measurements": {"summary": "The barriers were compared with published measurements on 249 pairs, whatever face was measured and with a pair's two barriers related by its measured gap, and were 0.45 eV off for electrons and 0.53 for holes (root mean square), with the largest misses on wide gaps. Their differences between two substrates under one metal beat predicting none, though for electrons only narrowly without the gaps of over 5 eV, but those between two metals on one substrate didn't: they were 0.44 eV off against 0.38, though 70% of those measured at 0.2 eV or more had the right sign. The works were compared with those of 62 pairs, mostly from liquid drops on ceramics or glass and then raised by 28% (the median by which the solid metals' calculated surface energies exceed their liquids' measured surface tensions), and were 0.76 J/m² too high on average, most of all on nitrides, SiC and diamond, and their differences were worse than predicting none (1.04 against 0.54 J/m²). The dipole is unchecked. Where two metals' barriers were calculated to differ by 0.65 eV or more, the measured difference was typically a third of that, so a ranking of metals is the calculation's, and may not hold in real contacts. The 25 electron barriers that were calculated at 0.6 eV or less, with 1.5 eV or more for holes, were 0.5 eV too low on average. About a fifth of the library was added after this comparison: most of its magnets, ordered alloys and semimetals, every crystal of over 24 atoms, and those with Pr, Nd or a noble gas. Eleven electron barriers with those metals, seven of them Cr's, were then 0.77 eV off, or 0.43 without Cr on BN, which was 2.2 eV too low. Three more were stopped unfinished.", "properties": {"electron barrier": {"bar": "missed, with an error in a change of substrate of 0.63 eV, against a bar of 0.40 and 1.31 for predicting no change", "least_change_taken_as_resolved": "0.65 eV"}, "hole barrier": {"bar": "missed, with an error in a change of substrate of 0.80 eV, against a bar of 0.40 and 1.71 for predicting no change", "least_change_taken_as_resolved": "0.8 eV"}}, "failed": {"a barrier's change between two metals on one substrate": "an error of 0.44 eV, against a bar of 0.40 and 0.38 for predicting no change", "work of separation": "an error in a change of 1.04 J/m², against a bar of 0.45 and 0.54 for predicting no change"}}, "known_limit": "Against measurements of liquid metals on crystals with a gap, this method's works of separation did worse than predicting no change. They are those of ideal, clean faces, and can be many times the measured ones, above all on diamond, SiC and nitrides. Our DFT code often warns that a k-mesh, which is shifted off Γ, lacks the crystal's symmetry. For 107 bulk crystals with that warning, the HSE06 gaps were within 0.1 eV of VASP's. Its effect on the slabs is untested.", "warnings": ["Spin–orbit coupling may close or invert GeTe's gap, which these edges don't allow for, so they may be out by a few tenths of an eV.", "Nothing tests how far the two crystals would react in time, or whether this interface could be grown. Other faces, endings or oxygen contents can give very different values."], "caution": "Some of these results are doubtful; see the notes after them.", "substrate": {"formula": "GeTe", "space_group": "Fm-3m", "lattice_lengths_A": [5.945, 5.945, 5.945], "face": "(100)", "cells_in_the_ending": 1, "outer_planes_before_relaxing": "GeTe, GeTe at 3.0 Å", "on_the_relaxed_bare_face": "each element's outermost atom lies at a depth of 0.0 Å for Te and 0.2 Å for Ge", "hse06_gap_eV": 0.28, "r2scan_rvv10_gap_without_spin_orbit_coupling_eV": 0.12, "spin_orbit_coupling_included": true, "bare_ionisation_energy_eV": 4.28, "bare_electron_affinity_eV": 4.0}, "film": {"formula": "ScSe", "space_group": "Fm-3m", "lattice_lengths_A": [5.454, 5.454, 5.454], "face": "(100)", "cells_in_the_ending": 1, "outer_planes_before_relaxing": "ScSe, ScSe at 2.7 Å", "on_the_relaxed_bare_face": "each element's outermost atom lies at a depth of 0.0 Å for Se and 0.6 Å for Sc", "note": "The lattice lengths are the unstrained crystal's, and the bare levels the strained film's.", "bare_work_function_eV": 3.38}, "fit": "5 cells of ScSe(100) on 4 of GeTe(100), with [031] along [011], in 70.7 Å² and 114 atoms; the film is strained by −2.5% and −2.5% in the plane and +0.8% along its normal", "values": {"electron_barrier_eV": -0.01, "hole_barrier_eV": 0.29, "work_of_separation_J_per_m2": 0.66, "shortest_distance_across_A": 2.81, "interface_dipole_eV": -0.61}, "standard_errors": {"electron_barrier_eV": 0.2, "hole_barrier_eV": 0.2, "interface_dipole_eV": 0.2}, "definitions": {"electron_barrier_eV": "The substrate's conduction edge less the Fermi level.", "hole_barrier_eV": "The Fermi level less the substrate's valence edge.", "work_of_separation_J_per_m2": "The energy to part the interface into two relaxed slabs, with the film still strained.", "shortest_distance_across_A": "The shortest distance between an atom of the substrate and one of the film.", "interface_dipole_eV": "How far joining raises the film's levels against the substrate's, from where a common vacuum level puts them.", "standard_errors": "Rough allowances for tied endings, a field in a slab, charge in r²SCAN's bands or a semimetal's gap on the k-mesh. They aren't statistical, and leave out the method's own error."}, "search": ["the learned potential PET-MAD, with D3's dispersion, relaxed 32 placings, and has a work of separation of 0.82 J/m² for this one", "GeTe ends, before relaxing and in one cell of its face, in GeTe, GeTe at 3.0 Å", "ScSe ends, before relaxing and in one cell of its face, in ScSe, ScSe at 2.7 Å"], "other_endings": [], "bonding": "shortest distance across 2.81 Å (Sc–Ge, the film's atom first); contacts within 1.17 times their covalent radii and 0.7 Å of both atoms' shortest: Sc–Ge 7.1 per nm² at 2.81–2.99 Å, Sc–Te 8.5 per nm² at 2.89–3.24 Å", "structure": {"cell_A": [[8.407, 0.0, 0.0], [0.0, 8.407, 0.0], [0.0, 0.0, 50.4]], "symbols": "Ge Te Ge Te Ge Te Ge Te Ge Te Ge Te Ge Te Ge Te Ge Te Ge Te Ge Te Ge Te Ge Te Ge Te Ge Te Ge Te Ge Te Ge Te Ge Te Ge Te Ge Te Ge Te Ge Te Ge Te Ge Te Ge Te Ge Te Ge Te Ge Te Ge Te Ge Te Ge Te Sc Se Sc Se Sc Se Sc Se Sc Se Sc Se Sc Se Sc Se Sc Se Sc Se Sc Se Sc Se Sc Se Sc Se Sc Se Sc Se Sc Se Sc Se Sc Se Sc Se Sc Se Sc Se Sc Se Sc Se Sc Se", "substrate_atoms": 64, "positions_from_the_learned_potential_A": [[2.1, 2.27, 7.84], [0.0, 8.29, 7.67], [8.4, 0.09, 10.5], [2.1, 2.0, 10.62], [2.1, 2.1, 13.64], [0.0, 0.0, 13.64], [0.0, 0.0, 16.62], [2.1, 2.1, 16.62], [2.1, 2.1, 19.59], [0.0, 0.0, 19.59], [0.0, 0.0, 22.56], [2.1, 2.1, 22.56], [2.11, 2.17, 25.41], [0.04, 8.34, 25.62], [0.27, 8.34, 28.35], [2.15, 2.02, 28.57], [2.1, 6.47, 7.84], [0.0, 4.08, 7.67], [8.4, 4.3, 10.5], [2.1, 6.2, 10.62], [2.1, 6.31, 13.64], [0.0, 4.2, 13.64], [0.0, 4.2, 16.62], [2.1, 6.31, 16.62], [2.1, 6.31, 19.59], [0.0, 4.2, 19.59], [0.0, 4.2, 22.56], [2.1, 6.31, 22.56], [2.11, 6.29, 25.4], [0.0, 4.14, 25.61], [8.31, 4.04, 28.44], [2.08, 6.11, 28.46], [6.31, 2.27, 7.84], [4.2, 8.29, 7.67], [4.2, 0.09, 10.5], [6.31, 2.0, 10.62], [6.31, 2.1, 13.64], [4.2, 0.0, 13.64], [4.2, 0.0, 16.62], [6.31, 2.1, 16.62], [6.31, 2.1, 19.59], [4.2, 0.0, 19.59], [4.2, 0.0, 22.56], [6.31, 2.1, 22.56], [6.31, 2.13, 25.4], [4.2, 8.33, 25.6], [4.19, 0.07, 28.35], [6.34, 1.94, 28.47], [6.31, 6.47, 7.84], [4.2, 4.08, 7.67], [4.2, 4.3, 10.5], [6.31, 6.2, 10.62], [6.31, 6.31, 13.64], [4.2, 4.2, 13.64], [4.2, 4.2, 16.62], [6.31, 6.31, 16.62], [6.31, 6.31, 19.59], [4.2, 4.2, 19.59], [4.2, 4.2, 22.56], [6.31, 6.31, 22.56], [6.29, 6.36, 25.49], [4.25, 4.14, 25.6], [4.22, 4.22, 28.48], [6.33, 6.28, 28.41], [2.21, 1.75, 42.31], [1.37, 7.63, 42.73], [1.37, 7.63, 39.93], [2.21, 1.75, 39.73], [2.21, 1.76, 37.07], [1.37, 7.64, 37.07], [1.37, 7.64, 34.38], [2.22, 1.76, 34.31], [2.21, 1.78, 31.54], [1.37, 7.65, 31.62], [3.89, 6.8, 42.31], [3.05, 4.27, 42.73], [3.05, 4.27, 39.93], [3.89, 6.79, 39.73], [3.89, 6.8, 37.07], [3.05, 4.28, 37.07], [3.06, 4.29, 34.4], [3.89, 6.8, 34.32], [4.01, 6.72, 30.59], [3.07, 4.33, 31.68], [7.26, 0.07, 42.31], [6.41, 5.95, 42.73], [6.41, 5.95, 39.93], [7.25, 0.07, 39.73], [7.26, 0.08, 37.07], [6.42, 5.96, 37.07], [6.41, 5.96, 34.43], [7.26, 0.07, 34.31], [7.2, 0.02, 30.7], [6.43, 5.93, 31.75], [0.53, 5.11, 42.31], [8.1, 2.59, 42.73], [8.1, 2.59, 39.93], [0.53, 5.11, 39.73], [0.53, 5.12, 37.07], [8.1, 2.6, 37.07], [8.09, 2.59, 34.39], [0.53, 5.12, 34.29], [0.56, 5.15, 30.92], [8.06, 2.58, 31.65], [5.57, 3.43, 42.31], [4.73, 0.91, 42.73], [4.73, 0.91, 39.93], [5.57, 3.43, 39.73], [5.57, 3.44, 37.07], [4.73, 0.92, 37.07], [4.74, 0.9, 34.38], [5.57, 3.43, 34.3], [5.57, 3.44, 30.87], [4.74, 0.86, 31.63]], "relaxed_positions_A": [[2.1, 2.27, 7.84], [0.0, 8.29, 7.67], [8.4, 0.09, 10.5], [2.1, 2.0, 10.62], [2.1, 2.1, 13.64], [0.0, 0.0, 13.64], [0.0, 0.0, 16.62], [2.1, 2.1, 16.62], [2.1, 2.1, 19.59], [0.0, 0.0, 19.59], [0.0, 0.0, 22.56], [2.1, 2.1, 22.56], [2.14, 2.33, 25.4], [0.01, 8.44, 25.66], [0.45, 8.45, 28.38], [2.18, 2.11, 28.67], [2.1, 6.47, 7.84], [0.0, 4.08, 7.67], [8.4, 4.3, 10.5], [2.1, 6.2, 10.62], [2.1, 6.31, 13.64], [0.0, 4.2, 13.64], [0.0, 4.2, 16.62], [2.1, 6.31, 16.62], [2.1, 6.31, 19.59], [0.0, 4.2, 19.59], [0.0, 4.2, 22.56], [2.1, 6.31, 22.56], [2.29, 6.29, 25.49], [0.01, 4.21, 25.47], [8.37, 4.51, 29.03], [2.11, 6.19, 28.37], [6.31, 2.27, 7.84], [4.2, 8.29, 7.67], [4.2, 0.09, 10.5], [6.31, 2.0, 10.62], [6.31, 2.1, 13.64], [4.2, 0.0, 13.64], [4.2, 0.0, 16.62], [6.31, 2.1, 16.62], [6.31, 2.1, 19.59], [4.2, 0.0, 19.59], [4.2, 0.0, 22.56], [6.31, 2.1, 22.56], [6.47, 2.21, 25.44], [4.21, 8.41, 25.65], [4.23, 0.33, 28.41], [6.36, 2.12, 28.58], [6.31, 6.47, 7.84], [4.2, 4.08, 7.67], [4.2, 4.3, 10.5], [6.31, 6.2, 10.62], [6.31, 6.31, 13.64], [4.2, 4.2, 13.64], [4.2, 4.2, 16.62], [6.31, 6.31, 16.62], [6.31, 6.31, 19.59], [4.2, 4.2, 19.59], [4.2, 4.2, 22.56], [6.31, 6.31, 22.56], [6.36, 6.46, 25.51], [4.22, 4.22, 25.43], [4.47, 4.34, 28.71], [6.4, 6.31, 28.42], [2.13, 1.66, 42.47], [1.29, 7.54, 42.9], [1.29, 7.54, 40.09], [2.13, 1.65, 39.89], [2.13, 1.66, 37.24], [1.29, 7.55, 37.24], [1.3, 7.57, 34.41], [2.15, 1.66, 34.48], [2.16, 1.69, 31.73], [1.28, 7.56, 31.65], [3.81, 6.7, 42.47], [2.97, 4.18, 42.9], [2.97, 4.17, 40.09], [3.81, 6.7, 39.89], [3.81, 6.71, 37.24], [2.97, 4.19, 37.24], [2.97, 4.17, 34.47], [3.8, 6.71, 34.49], [3.97, 6.64, 30.54], [2.99, 4.27, 31.78], [7.17, -0.02, 42.47], [6.33, 5.86, 42.9], [6.33, 5.86, 40.09], [7.17, -0.03, 39.89], [7.17, -0.02, 37.24], [6.33, 5.87, 37.24], [6.33, 5.88, 34.5], [7.18, -0.02, 34.5], [7.16, -0.06, 30.61], [6.29, 5.93, 31.85], [0.45, 5.02, 42.47], [8.01, 2.5, 42.9], [8.01, 2.49, 40.09], [0.45, 5.02, 39.89], [0.45, 5.03, 37.24], [8.02, 2.51, 37.24], [8.06, 2.49, 34.48], [0.45, 5.03, 34.5], [0.41, 5.01, 31.78], [7.99, 2.4, 31.81], [5.49, 3.34, 42.47], [4.65, 0.81, 42.9], [4.65, 0.81, 40.09], [5.49, 3.33, 39.89], [5.49, 3.35, 37.24], [4.65, 0.82, 37.24], [4.64, 0.81, 34.44], [5.51, 3.34, 34.42], [5.5, 3.36, 31.22], [4.71, 0.73, 31.71]], "largest_force_eV_per_A": 0.07}, "notes_on_the_results": {"warnings": ["The Fermi level has reached r²SCAN's own conduction band, whose carriers hold it back, so the barriers are less sure. The edges are read just behind the relaxed atoms.", "A negative barrier's size isn't reliable, since the edges were corrected after the charge had settled, and the k-mesh misses the band's extremum. It means that there is little or no barrier, and that the other is about the gap.", "The joined cell has rearranged, moving an atom of Sc in ScSe by 1.2 Å, and another search could end elsewhere."]}, "run_times": ["structure search with the learned potential PET-MAD and D3 (114 atoms): 178 s on 16 vCPUs (AMD EPYC).", "r²SCAN+rVV10 potentials and edges of a bulk crystal in our DFT code (2 atoms): 3 s on 16 vCPUs (AMD EPYC).", "HSE06 band edges of a bulk crystal in our DFT code (2 atoms): 5 s on 16 vCPUs (AMD EPYC).", "r²SCAN+rVV10 relaxation of a slab in our DFT code, 3 runs (50 to 114 atoms): 76 to 473 s each on 16 vCPUs (Intel Xeon).", "r²SCAN+rVV10 single point of a slab in our DFT code, 3 runs (50 to 114 atoms): 45 to 394 s each on 16 vCPUs (Intel Xeon)."]}